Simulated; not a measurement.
{"formula": "Sc4PtAu3", "space_group": "Pmm2", "property": "Bader charges", "method": {"name": "r²SCAN, with Bader's analysis of the density", "program": "our DFT code", "known_error": "In our tests on over 100 crystals, our DFT code's and VASP's mean charges of an element differed by 0.01 e in the median, and by about 0.3 e at most, in perchlorates, where our DFT code's match a calculation with all the electrons."}, "notes": ["A Bader charge is not an oxidation state: in a salt it's usually smaller, and in an alloy it also counts how the atoms share the space.", "Our own script averages the atoms' charges, and gives any maximum of the density on a bond between two like atoms of a non-metal or metalloid to those atoms.", "Electrons between the atoms, as in an electride, count as an atom's unless the density has a maximum there.", "The values leave out spin–orbit coupling."], "caution": "The crystal's structure or ground state is in some doubt; see the notes after the results.", "values": {"mean_charges_e": {"Sc": 1.65, "Pt": -1.82, "Au": -1.6}, "mean_basin_volumes_Å3": {"Sc": 11.1, "Pt": 28.1, "Au": 28.1}}, "structure": {"cell": {"a": 3.4, "b": 4.468, "c": 10.328}, "sites": [["Sc", "1a", 0, 0, 0], ["Sc", "1b", 0, 0.5, 0.2931], ["Sc", "1c", 0.5, 0, 0.5177], ["Sc", "1d", 0.5, 0.5, 0.7897], ["Pt", "1a", 0, 0, 0.7393], ["Au", "1b", 0, 0.5, 0.5617], ["Au", "1c", 0.5, 0, 0.2404], ["Au", "1d", 0.5, 0.5, 0.0618]], "relaxed_in": "r²SCAN", "starting_structure": "a guess, made by putting other elements into another crystal's structure, and relaxing or resizing it with learned potentials"}, "ground_state": {"method": "r²SCAN", "program": "our DFT code", "energy_above_hull_meV_per_atom": 4, "magnetic_order": "none"}, "notes_on_the_results": {"notes": ["The remaining notes are on the crystal's structure and ground state.", "Learned potentials relaxed some other structures of this formula and put them higher, and DFT didn't calculate them, so one may still be lower."]}, "run_times": {"this_property": ["Our DFT code, r²SCAN single point with Bader charges (8 atoms, 576 k-points): 47 s on 4 vCPUs (AMD EPYC)."]}}